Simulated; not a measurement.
{"property": "cleavage", "host": "SiO2", "host_structure": "rutile-type", "plane": "(0 0 1)", "series": ["The cleavage of rutile-type SiO2", "The cleavage of rutile-type crystals on (0 0 1)"], "definition": "The work of separation is the energy to part the crystal at a cut, per unit area, and so is the sum of the two new faces' energies. The rigid one moves the two sides apart with no atom relaxed, and the traction is its slope with the opening. The cut is the one with the lowest relaxed work that was found in the plane's own cell, and the lowest work also counts any wider cell that was searched. Griffith's toughness is the stress intensity at which a sharp mode-I crack on this plane releases the lowest work, by anisotropic elasticity in plane strain. It is given as a range over the directions of the crack's front. It leaves out lattice trapping and plastic flow, so a ductile metal's real toughness is far higher. The z axis is the plane's normal, so a slab's upper face is (0 0 1).", "method": "r²SCAN in VASP 6.6.1 (a patched build), on 36 atoms that are 16.0 Å thick, in a cell of 4.19 × 4.19 Å, with about 12.5 Å of vacuum once they're apart. The learned potential PET-MAD ranked 7 cuts of the plane's own cell, and searched the lowest for other forms, in 74 relaxations from shakes and bursts of heat. It searched 2 doubled cells likewise, for reconstructions and stepped cuts, in 2030 more. r²SCAN then relaxed the starts that are listed, and every value and structure here is DFT's. No atom was added or removed, and a reconstruction of a longer period would be missed. Forms in which N or O pairs as in a molecule were left out, where there was any other. Proposed forms in which a layer peels off were left out, since in a metastable crystal they begin another phase. So were clean faces on which the search's heat or hard shakes had put an atom on another element's site, or sunk one metal below another, which takes diffusion. The slab's middle, with 12 of its atoms, was held as in the crystal. The rest was relaxed on 16 k-points, and the energy is on 32 k-points, with Gaussian smearing of 0.07 eV and, where its faces differ, a dipole correction. A relaxation had that only if the slab has a gap and its two vacuum levels differ by over 1 eV. The closed cell has the same points in the plane, and its cut was opened by lengthening its third vector. All values are from plane waves to 600 eV and the PAW datasets Si and O_GW_new. Stresses were corrected for the basis's Pulay stress. Moments, parallel on each face, were tried on the atoms that lose bonds, in the rigid cut and in any low slab with a gap under 0.6 eV. A magnetic state is given if it's over 4 meV lower, so where moments are just setting in, a traction can be too high by a few per cent of the peak. PBEsol and r²SCAN+rVV10 repeated the key energies, and the traction at r²SCAN's peak, as single points on its structures, strained to their own lattices, but for r²SCAN+rVV10, which is on r²SCAN's. HSE06 repeated the relaxed work on the unstrained structures and 16 k-points, with r²SCAN's change to the finer mesh added. The other functionals had the starting moments of r²SCAN's magnetic states, and tried no others. Bader's charges are from critic2. Neighbours are listed out to 2.15 Å, or to 1.22 times the nearest one's distance if that is more, and gaps are those on the k-mesh. There is no spin–orbit coupling, zero-point motion or temperature.", "known_errors": "On the cases calculated so far, the main method missed its check against published measurements, most of them taken from abstracts or at second hand: Griffith's toughness was off by 31% (0.18 MPa√m) at the median of 37 measured planes of brittle crystals, and too low in 25, and the order was right in 92% of the pairs whose measurements differ by over 30%. The plane of lowest toughness was one that is seen to cleave most readily in 36 of 47 crystals. In a sample of planes, a finer k-mesh or a thicker slab moved the work by under 1%, but by 3% where a face reconstructs deeply. Single points in a second code, our DFT code, on the same structures gave most works within 2%, and all within about 4%. With dispersion a slab still attracts its images: twice the vacuum raised such functionals' works by up to 0.013 J/m², which is 3% of a layered crystal's. A harder search of the wider cells was then added wherever a wider form competes, except in metallic elements, but such a plane may have a still lower one. The traction is that of the cut of the lowest rigid work, and on the learned potential another cut's peak is over 10% lower in 4% of planes.", "doubts": ["Some of these results are doubtful; see the notes after them."], "rigid_work_of_separation_J_per_m2": {"r2SCAN": 9.62, "PBEsol": 9.15, "r2SCAN+rVV10": 10.14}, "relaxed_work_of_separation_J_per_m2": {"r2SCAN": 5.83, "PBEsol": 5.75, "r2SCAN+rVV10": 6.38, "HSE06": 5.68}, "relaxed_work_of_separation_in_a_wider_cell_J_per_m2": {"r2SCAN": 4.42, "PBEsol": 4.31, "r2SCAN+rVV10": 5.02, "HSE06": 4.11}, "agreement_on_the_lowest_work": "The methods span 0.91 J/m², or 20% of their mean size.", "peak_traction_GPa": {"r2SCAN": 78.4, "PBEsol": 74.0, "r2SCAN+rVV10": 79.6}, "agreement_on_the_traction": "The methods span 5.6 GPa, or 7% of their mean size.", "opening_at_the_peak_r2SCAN_ang": 0.45, "Griffith_toughness_r2SCAN_MPa_sqrt_m": [1.69, 1.73], "stiffness_along_the_normal_r2SCAN_GPa": 766, "cut": {"bonds_broken_in_the_cell": "4 Si–O of 1.76 Å", "outermost_atoms": "1 Si + 2 O on both faces", "gap_between_its_atomic_planes_ang": 1.33, "bonds_broken_per_nm2": 22.8, "rigid_work_per_broken_bond_r2SCAN_eV": 2.63}, "perfect_crystal_r2SCAN": {"space_group": "P4_2/mnm (136)", "conventional_cell_to_which_the_indices_refer": {"a_ang": 4.186, "c_ang": 2.67}, "gap_eV": 6.51, "atoms": [{"element": "Si", "neighbours_ang": "4 O at 1.760, 2 O at 1.813", "bader_charge_e": 3.28}, {"element": "O", "neighbours_ang": "2 Si at 1.760, 1 Si at 1.813", "bader_charge_e": -1.64}]}, "rigid_opening_r2SCAN": {"columns": ["opening_ang", "energy_J_per_m2", "traction_GPa", "gap_eV"], "rows": ["0 | 0.0 | -0.02 | 6.51", "0.15 | 0.394 | 47.7 | 6.18", "0.3 | 1.309 | 71.0 | 5.61", "0.45 | 2.444 | 78.4 | 4.89", "0.6 | 3.613 | 76.4 | 4.16", "0.8 | 5.045 | 66.1 | 3.29", "1.05 | 6.491 | 49.6 | 2.42", "1.4 | 7.851 | 29.4 | 1.56", "1.9 | 8.852 | 12.9 | 0.88", "2.6 | 9.378 | 4.03 | 0.53", "3.6 | 9.573 | 0.78 | 0.47", "apart | 9.62 | – | 0.47"]}, "starts_on_the_coarser_mesh_r2SCAN": [{"start": "the rigid cut", "work_J_per_m2": 5.83, "ended": "as the one given"}, {"start": "a shake of the best", "work_J_per_m2": 5.83}, {"start": "the potential's lowest", "cells": 2, "cut": "another, which is stepped", "work_J_per_m2": 4.42, "ended": "as the one given"}, {"start": "the potential's lowest", "cells": 2, "cut": "another, which is stepped", "work_J_per_m2": 4.5}, {"start": "a shake of the best", "cells": 2, "cut": "another, which is stepped", "work_J_per_m2": 4.42}], "relaxed_slab_r2SCAN": {"slab_gap_eV": 3.26, "ionisation_energy_of_the_highest_filled_level_which_may_be_a_surface_state_eV": 6.85, "outermost_atoms_of_either_face": [{"element": "O", "depth_ang": 0.0, "moved_outwards_ang": 0.13, "moved_sideways_ang": 0.19, "neighbours_ang": "1 Si at 1.656, 1 Si at 1.850", "bader_charge_e": -1.57}, {"element": "Si", "depth_ang": 0.35, "moved_outwards_ang": -0.22, "moved_sideways_ang": 0.0, "neighbours_ang": "4 O at 1.658", "bader_charge_e": 3.18}, {"element": "Si", "depth_ang": 1.27, "moved_outwards_ang": 0.19, "moved_sideways_ang": 0.0, "neighbours_ang": "2 O at 1.768, 2 O at 1.850, 2 O at 1.890", "bader_charge_e": 3.25}, {"element": "O", "depth_ang": 1.49, "moved_outwards_ang": -0.03, "moved_sideways_ang": 0.06, "neighbours_ang": "1 Si at 1.660, 1 Si at 1.768, 1 Si at 1.823", "bader_charge_e": -1.66}], "structure": {"cell_ang": [[4.186, 0.0, 0.0], [0.0, 4.186, 0.0], [0.0, 0.0, 27.2]], "atoms_ang": ["Si 0.000 0.000 6.474", "O -1.145 -1.145 6.124", "O -3.042 -3.042 6.124", "Si -2.093 -2.093 7.398", "O -0.852 -3.334 7.615", "O -3.334 -0.852 7.615", "Si 0.000 0.000 8.983", "O -1.273 -1.273 8.890", "O -2.913 -2.913 8.890", "Si -2.093 -2.093 10.219", "O -0.815 -3.371 10.264", "O -3.371 -0.815 10.264", "Si 0.000 0.000 11.589", "O -1.282 -1.282 11.589", "O -2.904 -2.904 11.589", "Si -2.093 -2.093 12.924", "O -0.811 -3.375 12.924", "O -3.375 -0.811 12.924", "Si 0.000 0.000 14.259", "O -1.282 -1.282 14.259", "O -2.904 -2.904 14.259", "Si -2.093 -2.093 15.593", "O -0.811 -3.375 15.593", "O -3.375 -0.811 15.593", "Si 0.000 0.000 16.963", "O -1.278 -1.278 16.919", "O -2.908 -2.908 16.919", "Si -2.093 -2.093 18.199", "O -0.820 -3.366 18.293", "O -3.366 -0.820 18.293", "Si 0.000 0.000 19.785", "O -1.241 -1.241 19.567", "O -2.945 -2.945 19.567", "Si -2.093 -2.093 20.708", "O -0.949 -3.238 21.058", "O -3.238 -0.949 21.058"]}}, "slab_in_the_wider_cell_r2SCAN": {"cell": "5.92 × 5.92 Å", "sort": "a stepped cut, which shares the atoms otherwise between the sides", "slab_gap_eV": 4.72, "ionisation_energy_of_the_highest_filled_level_which_may_be_a_surface_state_eV": 7.01, "outermost_atoms_of_either_face": [{"element": "O", "depth_ang": 0.0, "neighbours_ang": "1 Si at 1.619, 1 Si at 1.709", "bader_charge_e": -1.57}, {"element": "Si", "depth_ang": 0.49, "neighbours_ang": "2 O at 1.619, 2 O at 1.674", "bader_charge_e": 3.19}, {"element": "O", "depth_ang": 1.39, "neighbours_ang": "1 Si at 1.606, 1 Si at 1.690", "bader_charge_e": -1.6}, {"element": "O", "depth_ang": 1.43, "neighbours_ang": "1 Si at 1.674, 1 Si at 1.777, 1 Si at 1.959", "bader_charge_e": -1.63}, {"element": "Si", "depth_ang": 1.5, "neighbours_ang": "1 O at 1.606, 2 O at 1.705, 1 O at 1.731, 1 O at 1.959", "bader_charge_e": 3.22}], "structure": {"cell_ang": [[4.186, -4.186, 0.0], [4.186, 4.186, 0.0], [0.0, 0.0, 28.5]], "atoms_ang": ["Si -2.093 -4.186 6.671", "O -0.640 -3.662 6.185", "O -3.414 -0.840 8.892", "Si 2.103 -2.142 8.855", "O 3.415 -3.346 8.892", "O 0.640 -0.523 6.185", "Si -0.117 -0.215 7.686", "O -1.359 -1.228 7.574", "O -2.882 -3.054 7.620", "Si 4.304 0.216 7.686", "O 2.883 -1.131 7.620", "O 1.359 -2.957 7.574", "Si -2.102 -2.043 8.855", "O -0.779 -3.289 8.960", "O -3.390 -0.823 11.593", "Si 2.095 -2.098 11.576", "O 3.390 -3.362 11.593", "O 0.780 -0.897 8.960", "Si 0.014 0.009 10.277", "O -1.311 -1.239 10.257", "O -2.895 -2.904 10.235", "Si 4.173 -0.008 10.277", "O 2.896 -1.282 10.235", "O 1.311 -2.947 10.257", "Si -2.095 -2.088 11.576", "O -0.812 -3.369 11.590", "O -3.375 -0.811 14.258", "Si 2.093 -2.093 14.258", "O 3.375 -3.374 14.258", "O 0.812 -0.816 11.590", "Si 0.000 0.000 12.924", "O -1.282 -1.281 12.924", "O -2.904 -2.904 12.924", "Si 4.186 0.000 12.924", "O 2.905 -1.281 12.924", "O 1.282 -2.904 12.924", "Si -2.093 -2.093 14.258", "O -0.811 -3.374 14.258", "O -3.369 -0.812 16.927", "Si 2.088 -2.091 16.941", "O 3.370 -3.374 16.927", "O 0.812 -0.811 14.258", "Si 0.000 0.000 15.593", "O -1.282 -1.281 15.593", "O -2.904 -2.904 15.593", "Si 4.186 0.000 15.593", "O 2.905 -1.281 15.593", "O 1.282 -2.904 15.593", "Si -2.088 -2.095 16.941", "O -0.823 -3.390 16.924", "O -3.289 -0.779 19.557", "Si 2.044 -2.083 19.662", "O 3.289 -3.406 19.557", "O 0.824 -0.796 16.924", "Si 0.009 0.014 18.240", "O -1.239 -1.311 18.260", "O -2.904 -2.895 18.282", "Si 4.178 -0.013 18.240", "O 2.904 -1.290 18.282", "O 1.239 -2.875 18.260", "Si -2.043 -2.102 19.662", "O -0.840 -3.414 19.625", "O -3.662 -0.640 22.332", "Si 4.186 -2.093 21.846", "O 3.663 -3.546 22.332", "O 0.840 -0.771 19.625", "Si -0.216 -0.117 20.831", "O -1.228 -1.359 20.943", "O -3.055 -2.882 20.897", "Si 4.402 0.118 20.831", "O 3.055 -1.303 20.897", "O 1.229 -2.827 20.943"]}}, "notes_on_the_results": {"doubts": ["The narrow slab's relaxation reaches its held middle, whose bonds changed by up to 1.5% and whose forces reach 0.8 eV/Å. So a thicker slab may give a lower work."]}, "run_times": ["r²SCAN relaxation of the crystal, in VASP (6 atoms): 101 s on 16 vCPUs (AMD EPYC).", "a search of cuts and their faces on the learned potential PET-MAD (36 atoms): 286 s on 16 vCPUs (AMD EPYC).", "r²SCAN relaxation of a slab, in VASP, 5 runs (36 to 72 atoms): 204 to 1,244 s each on 32 vCPUs (AMD EPYC, Intel Xeon).", "r²SCAN relaxation of a slab, from a shake, in VASP, 2 runs (36 to 72 atoms): 1,043 to 5,223 s each on 32 vCPUs (AMD EPYC, Intel Xeon).", "r²SCAN single point of the closed cell, in VASP, 2 runs (36 atoms): 57 to 88 s each on 32 vCPUs (AMD EPYC).", "r²SCAN single point of a slab, in VASP, 7 runs (36 to 72 atoms): 99 to 1,036 s each on 32 vCPUs (AMD EPYC, Intel Xeon).", "r²SCAN single point of a partly opened cut, in VASP, 10 runs (36 atoms): 73 to 302 s each on 32 vCPUs (AMD EPYC, Intel Xeon).", "PBEsol relaxation of the crystal, in VASP (6 atoms): 21 s on 16 vCPUs (AMD EPYC).", "PBEsol single point of the closed cell, in VASP (36 atoms): 41 s on 32 vCPUs (AMD EPYC).", "PBEsol single point of a slab, in VASP, 4 runs (36 to 72 atoms): 123 to 550 s each on 32 vCPUs (AMD EPYC).", "PBEsol single point of a partly opened cut, in VASP (36 atoms): 40 s on 32 vCPUs (AMD EPYC).", "r²SCAN+rVV10 single point of the closed cell, in VASP (36 atoms): 69 s on 32 vCPUs (Intel Xeon).", "r²SCAN+rVV10 single point of a slab, in VASP, 4 runs (36 to 72 atoms): 172 to 665 s each on 32 vCPUs (AMD EPYC, Intel Xeon).", "r²SCAN+rVV10 single point of a partly opened cut, in VASP (36 atoms): 90 s on 32 vCPUs (AMD EPYC).", "HSE06 single point of the closed cell, in VASP (36 atoms): 1,028 s on 32 vCPUs (Intel Xeon).", "HSE06 single point of a slab, in VASP, 3 runs (36 to 72 atoms): 1,832 to 6,521 s each on 32 vCPUs (AMD EPYC).", "a search of faces in a wider cell on the learned potential PET-MAD, 4 runs (72 atoms): 1,492 to 5,247 s each on 16 vCPUs (AMD EPYC, Intel Xeon).", "r²SCAN phonons and stiffness of the unstrained crystal, in VASP (24 atoms): 247 s on 32 vCPUs (AMD EPYC)."]}